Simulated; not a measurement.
{"property": "how strain changes a point defect's energies", "host": "diamond", "formula": "C", "defect": "S on a site of C paired with a vacancy of C", "symbol": "S_C–v_C", "method": "Plane-wave PAW DFT, in a supercell of 256 sites with one k-point away from Γ, Gaussian smearing of 0.01 eV and no symmetry, at 0 K and without vibrations, dispersion or spin–orbit coupling. Each charge starts from its own lowest site, structure and spin, which a search of many sites, rebonded shapes and random moves had found in r²SCAN and HSE06, without strain and with an older build. HSE06 relaxed the atoms to 0.005 eV/Å without strain, and to 0.01 at each strain of the series. DD-r²SCAN and r²SCAN each moved the atoms again, without strain. Each method has its own lattice and elastic constants, and its cutoff's middle is 390 eV in HSE06, 450 eV in DD-r²SCAN and 450 eV in r²SCAN. DD-r²SCAN is a dielectric-dependent global hybrid on r²SCAN, whose 17.3% of exact exchange is the inverse of r²SCAN's optical permittivity. G₀W₀ gives only the slope of the host's gap, on r²SCAN's orbitals and lattice and among 6×6×6 k-points. Each relaxed cell was searched for lower electronic states, with an open shell's net spin held. A strained one starts from the unstrained structure and magnetic order, so another form may come lower under strain. Dipoles come from the stress less the perfect supercell's, averaged over the defect's own symmetry. Charged formation energies have Kumagai and Oba's correction, with r²SCAN's static permittivity and its slope in the strain. Their dipoles take the band edge's own slope, in place of the program's estimated offset.", "known_error": "Against measurements, and as a share of their mean size, HSE06 missed the volumes of 12 dopants in Si, Ge, GaAs and diamond by 20% on average, the pressure shifts of 16 levels in Si, Ge, GaAs and InP by 19%, and the traceless dipoles of 6 defects in Si and diamond by 26%, with every clear sign right. Most of those levels' shifts are largely the band's own. No other host was checked, and so no oxide or nitride.", "definitions": "Strain and stress are positive in tension. The conventional cell's a lies along x and its b in the plane of x and y, and tensors are listed as xx, yy, zz, yz, xz and xy. The elastic dipole is minus the formation energy's slope in the strain, with the atoms' chemical potentials fixed. The relaxation volume is that energy's slope in the pressure, where 1 Å³ is 6.24 meV/GPa. It's the crystal's change of volume at a fixed number of sites. An atom's listed neighbours are only its nearest, and may leave out bonds that are over about a tenth longer. So these volumes and the series leave out the new site that a vacancy's atom may take elsewhere, which its formation volume and enthalpy would include. A charged defect's values depend on where its electrons go, and have the Fermi level tied to the valence band's top unless they name the conduction band. Where a strain splits either edge, dipoles and slopes take its mean, while the series takes the highest valence state and the lowest conduction one. Under biaxial strain the crystal is a film on the named plane with a free face, and under uniaxial stress a bar along the named direction with free sides, both by linear elasticity. Slopes are for the printed orientation under each equivalent plane or direction. The series takes at each sign the one that lowers the energy most, as if the defect could turn. Each charge is oriented and turned by itself, so the difference of two charges' printed slopes needn't be a level's.", "notes": [], "host_crystal": {"space_group": "Fd-3m", "a_b_c_Å": {"HSE06": [3.545, 3.545, 3.545], "DD-r²SCAN": [3.546, 3.546, 3.546], "r²SCAN": [3.56, 3.56, 3.56]}, "volume_per_atom_Å3": {"HSE06": 5.57, "DD-r²SCAN": 5.57, "r²SCAN": 5.64}, "bulk_modulus_GPa": {"HSE06": 471, "DD-r²SCAN": 471, "r²SCAN": 451}, "elastic_constants_in_HSE06_GPa": {"C11": 1138, "C12": 137, "C44": 609}, "band_gap_eV": {"HSE06": 5.33, "DD-r²SCAN": 5.62, "r²SCAN": 4.36}, "gap_under_pressure_meV_per_GPa": {"HSE06": 5.3, "DD-r²SCAN": 5.4, "r²SCAN": 5.1, "G₀W₀": 6.2}, "dipole_to_add_per_unit_charge_for_the_conduction_band_in_HSE06_eV": [2.5, 2.5, 2.5, 0.0, 0.0, 0.0]}, "states": [{"charge": 0, "net_spin_μB": 0, "structure_in_HSE06": {"point_group_within_0.04_Å": "-3m", "in_words": "One S lies between the sites, with 6 C at 1.93 Å. A site of C, which in the perfect crystal has 4 neighbours at a mean 1.53 Å, is empty, with 3 C at 1.58 Å from its middle. A second has the same distances.", "nearest_atoms_Å": ["S 0.00 0.00 0.00", "C 1.31 -1.31 -0.56", "C 0.56 1.31 -1.31", "C -1.31 -0.56 -1.31", "C -0.56 -1.31 1.31", "C -1.31 1.31 0.56", "C 1.31 0.56 1.31"]}, "Bader_charges_and_volumes_in_HSE06": "S +0.73 e and 8.7 Å³", "elastic_dipole_eV": {"HSE06": [2.8, 2.8, 2.8, 16.3, -16.3, 16.3], "DD-r²SCAN": [3.1, 3.1, 3.1, 16.5, -16.5, 16.5], "r²SCAN": [3.9, 3.9, 3.9, 16.0, -16.0, 16.0]}, "relaxation_volume_Å3": {"HSE06": 1.0, "DD-r²SCAN": 1.1, "r²SCAN": 1.4}, "slopes_of_the_formation_energy": {"meV_per_%_of_biaxial_strain": {"(0 0 1), (0 1 0), (1 0 0)": {"HSE06": -49, "DD-r²SCAN": -56, "r²SCAN": -69}}, "meV_per_%_of_strain_under_uniaxial_stress": {"[1 1 0], [1 0 -1], [0 1 1]": {"HSE06": -189, "DD-r²SCAN": -195, "r²SCAN": -196}, "[1 -1 0], [1 0 1], [0 1 -1]": {"HSE06": 140, "DD-r²SCAN": 140, "r²SCAN": 128}}}}, {"charge": -1, "net_spin_μB": 1, "structure_in_HSE06": {"point_group_within_0.04_Å": "-3m", "in_words": "One S lies between the sites, with 6 C at 1.96 Å. A site of C, which in the perfect crystal has 4 neighbours at a mean 1.53 Å, is empty, with 3 C at 1.60 Å from its middle. A second has the same distances. The largest moments, in μB, are 0.19 on S.", "nearest_atoms_Å": ["S 0.00 0.00 0.00", "C 1.33 -1.33 -0.54", "C 0.54 1.33 -1.33", "C -1.33 -0.54 -1.33", "C -0.54 -1.33 1.33", "C -1.33 1.33 0.54", "C 1.33 0.54 1.33"]}, "Bader_charges_and_volumes_in_HSE06": "S +0.70 e and 8.9 Å³", "elastic_dipole_eV": {"HSE06": [7.8, 7.8, 7.8, 12.5, -12.5, 12.5], "DD-r²SCAN": [8.2, 8.2, 8.2, 12.8, -12.8, 12.8], "r²SCAN": [8.6, 8.6, 8.6, 12.5, -12.5, 12.5]}, "relaxation_volume_Å3": {"HSE06": 2.7, "DD-r²SCAN": 2.8, "r²SCAN": 3.0}, "relaxation_volume_with_the_Fermi_level_at_the_conduction_band_Å3": {"HSE06": 1.8, "DD-r²SCAN": 1.9, "r²SCAN": 2.2}, "slopes_of_the_formation_energy": {"meV_per_%_of_biaxial_strain": {"(0 0 1), (0 1 0), (1 0 0)": {"HSE06": -138, "DD-r²SCAN": -146, "r²SCAN": -153}}, "meV_per_%_of_strain_under_uniaxial_stress": {"[1 1 0], [1 0 -1], [0 1 1]": {"HSE06": -195, "DD-r²SCAN": -201, "r²SCAN": -202}, "[1 -1 0], [1 0 1], [0 1 -1]": {"HSE06": 58, "DD-r²SCAN": 57, "r²SCAN": 51}}}}, {"charge": -2, "net_spin_μB": 0, "structure_in_HSE06": {"point_group_within_0.04_Å": "-3m", "in_words": "One S lies between the sites, with 6 C at 1.99 Å. A site of C, which in the perfect crystal has 4 neighbours at a mean 1.53 Å, is empty, with 3 C at 1.61 Å from its middle. A second has the same distances.", "nearest_atoms_Å": ["S 0.00 0.00 0.00", "C 1.36 -1.36 -0.52", "C 0.52 1.36 -1.36", "C -1.36 -0.52 -1.36", "C -0.52 -1.36 1.36", "C -1.36 1.36 0.52", "C 1.36 0.52 1.36"]}, "Bader_charges_and_volumes_in_HSE06": "S +0.68 e and 9.0 Å³", "elastic_dipole_eV": {"HSE06": [12.8, 12.8, 12.8, 8.4, -8.4, 8.4], "DD-r²SCAN": [13.2, 13.2, 13.2, 8.7, -8.7, 8.7], "r²SCAN": [13.2, 13.2, 13.2, 8.8, -8.8, 8.8]}, "relaxation_volume_Å3": {"HSE06": 4.3, "DD-r²SCAN": 4.5, "r²SCAN": 4.7}, "relaxation_volume_with_the_Fermi_level_at_the_conduction_band_Å3": {"HSE06": 2.6, "DD-r²SCAN": 2.8, "r²SCAN": 3.1}, "slopes_of_the_formation_energy": {"meV_per_%_of_biaxial_strain": {"(0 0 1), (0 1 0), (1 0 0)": {"HSE06": -225, "DD-r²SCAN": -235, "r²SCAN": -236}}, "meV_per_%_of_strain_under_uniaxial_stress": {"[1 1 0], [1 0 -1], [0 1 1]": {"HSE06": -196, "DD-r²SCAN": -204, "r²SCAN": -205}, "[1 -1 0], [1 0 1], [0 1 -1]": {"HSE06": -27, "DD-r²SCAN": -29, "r²SCAN": -28}}}}], "levels": [{"transition": "(0/-1)", "above_the_valence_band_eV": {"HSE06": 3.7, "DD-r²SCAN": 3.8, "r²SCAN": 3.02}, "growth_of_its_distance_from_the_valence_band_meV_per_GPa": {"HSE06": 11, "DD-r²SCAN": 11, "r²SCAN": 10}, "growth_of_its_distance_from_the_conduction_band_meV_per_GPa": {"HSE06": -5, "DD-r²SCAN": -5, "r²SCAN": -5}}, {"transition": "(-1/-2)", "above_the_valence_band_eV": {"HSE06": 4.68, "DD-r²SCAN": 4.82, "r²SCAN": 4.02}, "growth_of_its_distance_from_the_valence_band_meV_per_GPa": {"HSE06": 11, "DD-r²SCAN": 11, "r²SCAN": 10}, "growth_of_its_distance_from_the_conduction_band_meV_per_GPa": {"HSE06": -5, "DD-r²SCAN": -5, "r²SCAN": -5}}], "agreement_of_the_methods": "Each of the defect's volumes and slopes has 3 methods. Of the 18 that aren't close to zero, they agree on every sign, and their range is a median 7% of the largest size. They agree on the order of the charges' volumes.", "series_in_HSE06": {"hydrostatic_pressure": {"volume_change_%": [-1.5, 0.0, 1.5], "pressure_GPa": [7.27, 0.0, -6.85], "band_gap_eV": [5.365, 5.327, 5.29], "charge_0": {"change_in_formation_energy_meV": [39, 0, -46], "mean_distance_from_S_to_its_6_nearest_C_Å": [1.92, 1.933, 1.946], "mean_distance_from_an_empty_site_of_C_to_its_neighbours_less_any_that_has_left_its_site_Å": [1.57, 1.581, 1.593]}, "charge_-1": {"change_in_formation_energy_meV": [114, 0, -120], "mean_distance_from_S_to_its_6_nearest_C_Å": [1.95, 1.963, 1.977], "mean_distance_from_an_empty_site_of_C_to_its_neighbours_less_any_that_has_left_its_site_Å": [1.586, 1.598, 1.61]}, "charge_-2": {"change_in_formation_energy_meV": [189, 0, -194], "mean_distance_from_S_to_its_6_nearest_C_Å": [1.977, 1.991, 2.004], "mean_distance_from_an_empty_site_of_C_to_its_neighbours_less_any_that_has_left_its_site_Å": [1.6, 1.612, 1.624]}, "(0/-1)_above_the_valence_band_eV": [3.777, 3.702, 3.627], "(-1/-2)_above_the_valence_band_eV": [4.753, 4.678, 4.604]}, "biaxial_strain_on_(0 0 1)_unless_another_is_named": {"strain_%": [-2.0, -1.0, 0.0, 1.0, 2.0], "stress_GPa": [-26.75, -12.89, 0.0, 11.97, 23.08], "volume_change_per_unit_strain": 1.76, "band_gap_eV": [5.068, 5.2, 5.327, 4.951, 4.59], "rise_of_the_valence_top_beyond_its_mean_slope_meV": [146, 69, 0, 130, 254], "what_spin–orbit_coupling_would_add_to_that_rise_meV": [0, 0, 0, -5, -5], "charge_0": {"change_in_formation_energy_meV": [60, 40, 0, -59, -136], "mean_distance_from_S_to_its_6_nearest_C_Å": [1.903, 1.918, 1.933, 1.948, 1.964], "mean_distance_from_an_empty_site_of_C_to_its_neighbours_less_any_that_has_left_its_site_Å": [1.555, 1.568, 1.581, 1.595, 1.609]}, "charge_-1": {"change_in_formation_energy_meV": [85, 57, 0, -278, -572], "mean_distance_from_S_to_its_6_nearest_C_Å": [1.933, 1.948, 1.963, 1.979, 1.995], "mean_distance_from_an_empty_site_of_C_to_its_neighbours_less_any_that_has_left_its_site_Å": [1.57, 1.584, 1.598, 1.612, 1.627]}, "charge_-2": {"change_in_formation_energy_meV": [114, 75, 0, -495, -1003], "mean_distance_from_S_to_its_6_nearest_C_Å": [1.96, 1.975, 1.991, 2.006, 2.022], "mean_distance_from_an_empty_site_of_C_to_its_neighbours_less_any_that_has_left_its_site_Å": [1.584, 1.598, 1.612, 1.627, 1.641]}, "(0/-1)_above_the_valence_band_eV": [3.727, 3.719, 3.702, 3.483, 3.266], "(-1/-2)_above_the_valence_band_eV": [4.707, 4.696, 4.678, 4.461, 4.247]}, "uniaxial_stress_along_[1 1 0]_unless_another_is_named": {"strain_%": [-1.0, 0.0, 1.0], "stress_GPa": [-12.67, 0.0, 11.93], "volume_change_per_unit_strain": 0.87, "band_gap_eV": [5.246, 5.327, 5.129], "rise_of_the_valence_top_beyond_its_mean_slope_meV": [52, 0, 63], "what_spin–orbit_coupling_would_add_to_that_rise_meV": [-4, 0, -4], "charge_0": {"direction": ["[1 -1 0]", null, "[1 1 0]"], "change_in_formation_energy_meV": [-149, 0, -190], "mean_distance_from_S_to_its_6_nearest_C_Å": [1.926, 1.933, 1.941], "mean_distance_from_an_empty_site_of_C_to_its_neighbours_less_any_that_has_left_its_site_Å": [1.577, 1.581, 1.591]}, "charge_-1": {"direction": ["[1 -1 0]", null, "[1 1 0]"], "change_in_formation_energy_meV": [-117, 0, -263], "mean_distance_from_S_to_its_6_nearest_C_Å": [1.956, 1.963, 1.972], "mean_distance_from_an_empty_site_of_C_to_its_neighbours_less_any_that_has_left_its_site_Å": [1.594, 1.598, 1.608]}, "charge_-2": {"direction": ["[1 -1 0]", null, "[1 1 0]"], "change_in_formation_energy_meV": [-82, 0, -332], "mean_distance_from_S_to_its_6_nearest_C_Å": [1.983, 1.991, 1.999], "mean_distance_from_an_empty_site_of_C_to_its_neighbours_less_any_that_has_left_its_site_Å": [1.609, 1.612, 1.623]}, "(0/-1)_above_the_valence_band_eV": [3.734, 3.702, 3.629], "(-1/-2)_above_the_valence_band_eV": [4.713, 4.678, 4.609]}}, "run_times": ["HSE06 relaxation and search for lower states of the perfect supercell, in the DFT code (256 atoms): 571 s on 8 vCPUs (AMD EPYC).", "HSE06 relaxation and search for lower states, in the DFT code, 3 runs (255 atoms): 23 to 29 s each on one H100.", "HSE06 relaxations and searches for lower states under strain of the perfect supercell, in the DFT code, 2 runs (256 atoms): 35 to 40 s each on one H200.", "HSE06 relaxations and searches for lower states under strain of the perfect supercell, in the DFT code, 2 runs (256 atoms): 37 to 60 s each on one H100.", "HSE06 relaxations and searches for lower states under strain, in the DFT code, 3 runs (255 atoms): 110 to 141 s each on one H100.", "DD-r²SCAN relaxation and search for lower states of the perfect supercell, in the DFT code (256 atoms): 37 s on one H200.", "DD-r²SCAN relaxation and search for lower states, in the DFT code, 3 runs (255 atoms): 31 to 35 s each on one H100.", "r²SCAN relaxation and search for lower states of the perfect supercell, in the DFT code (256 atoms): 114 s on 8 vCPUs (AMD EPYC).", "r²SCAN relaxation and search for lower states, in the DFT code, 3 runs (255 atoms): 120 to 225 s each on 8 vCPUs (AMD EPYC 9755)."]}